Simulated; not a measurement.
{"material": "amorphous Ge₂₇Si₁₄Ga₇S₄₅.₂Se₆.₈", "family": "chalcogenide glasses", "design": {"Ge": 27, "As": 0, "Sb": 0, "Si": 14, "Ga": 7, "chalcogens": {"S": 87, "Se": 13}}, "nominal_atomic_percent": {"Ge": 27, "Si": 14, "Ga": 7, "S": 45.24, "Se": 6.76}, "method": "One small cell of this glass, which a learned potential quenched from the melt. r²SCAN-D3 in the DFT code relaxed the atoms without spin, in a cell whose volume the potential had set, and HSE06 was run on the result. A gap lies between a cell's highest filled and lowest empty levels at Γ. The gap without tail states leaves about four orbitals per hundred atoms out of each band. The formation energy is from the elements' crystals, with no correction. The quench is many orders of magnitude faster than any real melt's, and the glass has no hydrogen or pores, so a deposited film may be denser or lighter. This composition may crystallise or unmix when it is really melted. In tests r²SCAN-D3 lowered the potential's resting cells by 20 to 75 meV/atom, so the potential's structures are approximate.", "check_against_measurements": "None of these values has been checked against measurements.", "atoms_in_the_cell": {"Ga": 6, "Ge": 22, "S": 37, "Se": 5, "Si": 12}, "shows_crystalline_order": false, "formation_energy_ev_per_atom": -0.362, "r2scan_gap_ev": 0.998, "r2scan_gap_without_tail_states_ev": 1.972, "hse06_gap_ev": 1.308, "hse06_gap_without_tail_states_ev": 2.408, "relaxation": {"converged": true, "steps": 22, "energy_change_ev": -2.836, "largest_force_left_ev_per_angstrom": 0.05}, "structure_from_the_learned_potential": {"cubic_cell_side_angstrom": 12.859, "positions_angstrom": {"Ga": [[11.282, 10.689, 9.926], [7.573, 6.463, 2.844], [1.21, 8.606, 9.258], [7.773, 10.454, 10.081], [10.905, 9.194, 7.426], [9.841, 2.334, 7.745]], "Ge": [[7.788, 6.497, 12.031], [5.577, 9.616, 4.417], [10.653, 5.105, 1.558], [9.38, 4.614, 8.6], [11.42, 5.979, 9.33], [0.328, 4.717, 1.737], [11.761, 7.248, 11.463], [5.005, 7.497, 5.69], [9.88, 8.77, 2.096], [5.142, 1.163, 9.486], [6.886, 8.874, 11.749], [11.294, 8.468, 4.18], [9.976, 7.074, 0.253], [10.092, 12.42, 5.633], [7.456, 8.921, 2.78], [7.074, 2.248, 10.807], [8.315, 12.858, 10.305], [6.201, 12.846, 7.405], [2.165, 12.144, 10.602], [12.119, 10.799, 3.309], [5.233, 4.947, 9.002], [7.476, 4.74, 10.231]], "S": [[9.624, 9.12, 9.419], [11.789, 1.484, 8.692], [10.194, 3.141, 11.411], [10.598, 10.795, 1.508], [2.992, 3.841, 11.48], [2.672, 10.517, 8.757], [12.142, 11.007, 7.896], [2.703, 6.949, 9.828], [3.895, 8.773, 3.032], [0.688, 6.203, 12.547], [8.551, 0.296, 7.958], [4.658, 12.206, 10.963], [2.347, 1.231, 9.144], [3.144, 1.425, 5.788], [6.053, 5.693, 4.577], [6.201, 10.495, 8.288], [6.113, 6.97, 7.736], [3.184, 4.086, 3.561], [8.287, 12.479, 4.15], [0.463, 4.295, 9.491], [0.306, 1.676, 11.971], [0.865, 6.578, 3.047], [6.661, 5.298, 0.991], [9.588, 5.516, 3.479], [0.657, 4.074, 5.587], [1.046, 10.087, 1.931], [6.14, 3.61, 7.274], [6.303, 1.914, 0.074], [9.018, 5.599, 6.524], [10.28, 1.329, 1.774], [0.914, 1.258, 3.442], [9.624, 9.171, 5.59], [1.893, 11.038, 5.179], [7.287, 2.741, 3.23], [4.766, 8.736, 10.964], [10.485, 12.478, 11.29], [3.78, 12.237, 2.855]], "Se": [[6.667, 10.144, 0.888], [0.038, 9.414, 11.258], [2.729, 6.902, 6.123], [10.43, 2.103, 5.258], [12.535, 7.37, 7.651]], "Si": [[1.901, 5.497, 4.541], [8.984, 1.491, 3.514], [1.939, 2.724, 4.594], [7.476, 3.272, 1.163], [1.551, 2.619, 10.505], [2.64, 10.44, 3.234], [11.417, 1.49, 10.738], [2.437, 0.063, 4.335], [4.592, 10.419, 9.729], [1.719, 5.414, 10.82], [9.74, 3.087, 0.688], [6.948, 5.394, 6.528]]}}, "structure_relaxed_by_dft": {"cubic_cell_side_angstrom": 12.859, "positions_angstrom": {"Ga": [[11.315, 10.753, 10.117], [7.549, 6.403, 3.007], [1.165, 8.451, 9.437], [7.689, 10.38, 10.281], [10.867, 9.494, 7.535], [9.505, 2.32, 7.789]], "Ge": [[7.628, 6.465, 12.116], [5.819, 9.827, 4.555], [10.555, 5.232, 1.437], [9.098, 4.618, 8.747], [11.416, 5.656, 9.315], [0.153, 4.736, 1.585], [11.384, 7.202, 11.338], [5.082, 7.597, 5.648], [10.037, 8.644, 2.547], [5.158, 1.209, 9.4], [6.738, 8.86, 11.973], [11.141, 7.258, 4.371], [9.803, 7.299, 0.365], [10.48, 11.599, 4.812], [7.611, 8.86, 2.98], [6.907, 2.129, 10.913], [8.242, 12.822, 10.539], [6.253, 12.736, 7.451], [1.816, 12.064, 10.386], [0.148, 9.926, 3.295], [4.647, 3.777, 8.901], [6.949, 4.601, 10.155]], "S": [[9.618, 9.266, 9.59], [11.555, 1.636, 8.775], [10.103, 3.05, 11.56], [10.98, 10.705, 2.341], [2.942, 3.658, 11.597], [2.609, 10.269, 8.793], [12.132, 11.266, 8.117], [2.716, 6.869, 9.948], [4.268, 8.996, 2.939], [0.32, 5.859, 12.296], [8.51, 0.173, 8.222], [4.31, 12.371, 10.935], [2.104, 0.993, 8.919], [3.694, 1.918, 5.153], [6.0, 5.65, 4.669], [6.067, 10.435, 8.528], [5.676, 6.816, 7.748], [3.208, 4.736, 3.058], [8.377, 12.424, 4.153], [0.933, 4.085, 9.132], [0.356, 1.624, 11.863], [0.439, 6.782, 2.893], [6.592, 5.293, 1.162], [9.646, 5.429, 3.549], [0.846, 4.216, 5.235], [1.483, 10.54, 1.548], [6.311, 3.346, 7.215], [6.044, 1.931, 0.158], [8.83, 5.762, 6.757], [10.379, 1.576, 2.068], [1.39, 1.593, 2.887], [9.606, 9.55, 5.712], [2.363, 11.48, 4.761], [7.194, 2.68, 3.342], [4.493, 9.011, 11.496], [10.475, 12.445, 11.488], [4.297, 12.496, 2.372]], "Se": [[7.195, 10.185, 1.009], [12.798, 9.256, 11.413], [2.655, 7.258, 5.845], [10.297, 2.364, 5.463], [12.391, 7.557, 7.8]], "Si": [[1.85, 5.865, 4.264], [9.002, 1.546, 3.788], [2.262, 3.11, 4.095], [7.331, 3.183, 1.259], [1.604, 2.474, 10.323], [3.154, 10.747, 2.847], [11.353, 1.475, 10.812], [2.947, 0.445, 3.813], [4.455, 10.432, 9.964], [1.728, 5.229, 10.755], [9.622, 3.145, 0.829], [6.791, 5.356, 6.684]]}}, "run_times": ["a learned potential's quench at 0.5 K/ps in LAMMPS, 4 melts to a run, 4 runs (400 atoms): 7,467 to 8,390 s each on 4 vCPUs (AMD EPYC).", "a learned potential's quench of 6 small cells in LAMMPS (80 atoms): 246 s on 4 vCPUs (AMD EPYC).", "r²SCAN-D3 relaxation, 6 runs (77 to 82 atoms): 88 to 235 s each on 16 vCPUs (AMD EPYC, Intel Xeon).", "r²SCAN-D3 single point, 6 runs (77 to 82 atoms): 10 to 26 s each on 16 vCPUs (AMD EPYC, Intel Xeon).", "HSE06 single point, 6 runs (77 to 82 atoms): 24 to 37 s each on 16 vCPUs (AMD EPYC, Intel Xeon)."]}